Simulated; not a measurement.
{"material": "P6₃/mmc MoSe₂(0001) on C2/m Gd₃BiO₃(001)", "family": "junctions of semiconductors and insulators", "design": {"substrate": "Gd3BiO3", "film": "MoSe2", "fit": 1}, "method": "One abrupt interface between two stoichiometric slabs in vacuum, at 0 K, with the film strained to the substrate. Indices are on the axes of each space group's standard setting. Each crystal was relaxed beforehand in r²SCAN+rVV10 in VASP. The learned potential PET-MAD ranked its faces and endings, and with D3 chose the arrangement, and but for magnetic metals and some other magnets set the film's thinning and inner displacements and each slab's far face, which DFT holds as they are. r²SCAN+rVV10 in our DFT code (PAW, 480 eV, dipole correction) relaxed up to 6 Å on each side of the interface, and the same atoms of each slab alone, for up to three pairs of endings. The values are those of the pair with the highest work of separation less the cost of its two cuts, which is the potential's less what the bare slabs gain in DFT. Band edges are those of the unstrained bulk crystals in HSE06, plus any spin–orbit shift from r²SCAN in VASP, lined up by the atoms' potentials in each slab's middle, and followed to the interface along any field there.", "check_against_measurements": {"summary": "The valence offsets were compared with published measurements on 103 pairs, whatever face was measured, and the conduction offsets on 40, many of them derived from measured gaps. They were 0.91 and 0.93 eV off (root mean square). Half of the valence offsets were within 0.38 eV, but 19 missed by over 1 eV, and the worst by 3.9 eV. Sorted afterwards, those with a face that is said to be made neutral by a partly filled plane, or with a warning of a field, did no better than predicting no change, and those with a gap of over 6 eV were about 1.2 eV off. The work and the dipole are unchecked. About a fifth of the library was added after this comparison: most of its magnets, ordered alloys and semimetals, every crystal of over 24 atoms, and those with Pr, Nd or a noble gas.", "properties": {"valence offset": {"bar": "missed, with a mean error in a change of 0.92 eV, against a bar of 0.35 and 1.76 for predicting no change", "least_change_taken_as_resolved": "0.95 eV"}, "conduction offset": {"bar": "missed, with a mean error in a change of 0.70 eV, against a bar of 0.35 and 1.42 for predicting no change", "least_change_taken_as_resolved": "0.95 eV"}}}, "known_limit": "Where our DFT code holds a lanthanide's 4f shell in the core, it uses pslibrary's PAW files with an added f projector. That projector was set by agreement with VASP, so a repeat in VASP isn't wholly independent.", "warnings": ["Spin–orbit coupling may close or invert Gd₃BiO₃'s gap, which these edges don't allow for, so they may be out by a few tenths of an eV.", "The 4f electrons of Gd are held in the core, as for a trivalent atom, by pslibrary's PAW files with an added f projector that was set by agreement with VASP.", "Nothing tests how far the two crystals would react in time, or whether this interface could be grown. Other faces, endings or oxygen contents can give very different values."], "caution": "Some of these results are doubtful; see the notes after them.", "substrate": {"formula": "Gd3BiO3", "space_group": "C2/m", "lattice_lengths_A": [13.196, 3.935, 11.794], "face": "(001)", "cells_in_the_ending": 1, "outer_planes_before_relaxing": "Gd, O at 0.3 Å, Bi at 1.2 Å, GdO at 2.5 Å", "on_the_relaxed_bare_face": "each element's outermost atom lies at a depth of 0.0 Å for O, 0.1 Å for Gd and 0.9 Å for Bi", "hse06_gap_eV": 0.62, "r2scan_rvv10_gap_without_spin_orbit_coupling_eV": 0.48, "spin_orbit_coupling_included": true, "bare_ionisation_energy_eV": 2.03, "bare_electron_affinity_eV": 1.41}, "film": {"formula": "MoSe2", "space_group": "P6_3/mmc", "lattice_lengths_A": [3.31, 3.31, 13.126], "face": "(0001)", "cells_in_the_ending": 1, "outer_planes_before_relaxing": "Se, Mo at 1.7 Å", "on_the_relaxed_bare_face": "each element's outermost atom lies at a depth of 0.0 Å for Se and 1.6 Å for Mo", "note": "The lattice lengths are the unstrained crystal's, and the bare levels the strained film's.", "hse06_gap_eV": 1.4, "r2scan_rvv10_gap_without_spin_orbit_coupling_eV": 1.0, "spin_orbit_coupling_included": true, "bare_ionisation_energy_eV": 5.45, "bare_electron_affinity_eV": 4.05}, "fit": "8 cells of MoSe₂(0001) on 3 of Gd₃BiO₃(001), with [14-50] along [1-30], in 77.9 Å² and 222 atoms; the film is strained by +2.9% and −0.3% in the plane and −0.4% along its normal", "values": {"valence_offset_eV": -1.24, "conduction_offset_eV": -0.46, "work_of_separation_J_per_m2": 0.71, "shortest_distance_across_A": 2.95, "interface_dipole_eV": 2.18, "alignment": "staggered (type II), with the lower conduction edge in MoSe₂ and the higher valence edge in Gd₃BiO₃"}, "standard_errors": {"valence_offset_eV": 0.2, "conduction_offset_eV": 0.2, "interface_dipole_eV": 0.2}, "definitions": {"valence_offset_eV": "The film's valence edge less the substrate's.", "conduction_offset_eV": "The film's conduction edge less the substrate's.", "work_of_separation_J_per_m2": "The energy to part the interface into two relaxed slabs, with the film still strained.", "shortest_distance_across_A": "The shortest distance between an atom of the substrate and one of the film.", "interface_dipole_eV": "How far joining raises the film's levels against the substrate's, from where a common vacuum level puts them.", "standard_errors": "Rough allowances for tied endings, a field in a slab, charge in r²SCAN's bands or a semimetal's gap on the k-mesh. They aren't statistical, and leave out the method's own error."}, "search": ["the learned potential PET-MAD, with D3's dispersion, relaxed 32 placings, and has a work of separation of 0.84 J/m² for this one", "Gd₃BiO₃ ends, before relaxing and in one cell of its face, in Gd, O at 0.3 Å, Bi at 1.2 Å, GdO at 2.5 Å", "MoSe₂ ends, before relaxing and in one cell of its face, in Se, Mo at 1.7 Å", "the potential has no spin, and was given Y in place of Gd"], "other_endings": [], "bonding": "shortest distance across 2.95 Å (Se–Gd, the film's atom first); contacts within 1.17 times their covalent radii and 0.7 Å of both atoms' shortest: Se–Gd 9.0 per nm² at 2.95–3.57 Å", "structure": {"cell_A": [[5.902, 6.598, 0.0], [-5.902, 6.598, 0.0], [0.0, 0.0, 69.12]], "symbols": "Gd O Bi Gd O Gd O O Gd O Gd Bi O Gd Gd O Bi Gd O Gd O O Gd O Gd Bi O Gd Gd O Bi Gd O Gd O O Gd O Gd Bi O Gd Gd O Bi Gd O Gd O O Gd O Gd Bi O Gd Gd O Bi Gd O Gd O O Gd O Gd Bi O Gd Gd O Bi Gd O Gd O O Gd O Gd Bi O Gd Gd O Bi Gd O Gd O O Gd O Gd Bi O Gd Gd O Bi Gd O Gd O O Gd O Gd Bi O Gd Gd O Bi Gd O Gd O O Gd O Gd Bi O Gd Se Mo Se Se Mo Se Se Mo Se Se Mo Se Se Mo Se Se Mo Se Se Mo Se Se Mo Se Se Mo Se Se Mo Se Se Mo Se Se Mo Se Se Mo Se Se Mo Se Se Mo Se Se Mo Se Se Mo Se Se Mo Se Se Mo Se Se Mo Se Se Mo Se Se Mo Se Se Mo Se Se Mo Se Se Mo Se Se Mo Se Se Mo Se Se Mo Se Se Mo Se Se Mo Se Se Mo Se Se Mo Se", "substrate_atoms": 126, "positions_from_the_learned_potential_A": [[1.97, 7.63, 7.17], [0.0, 8.55, 7.14], [-3.93, 5.16, 7.9], [0.0, 9.55, 9.12], [1.97, 8.33, 9.33], [-0.0, 12.91, 10.39], [-0.0, 10.63, 11.16], [-3.94, 6.43, 11.49], [1.97, 10.76, 12.32], [1.97, 8.77, 13.33], [0.0, 7.64, 13.43], [0.0, 11.89, 14.62], [0.0, 8.31, 15.54], [1.97, 9.39, 15.87], [-0.0, 6.67, 17.11], [1.97, 7.74, 17.43], [-0.0, 10.76, 18.36], [1.97, 8.41, 19.55], [0.0, 7.28, 19.65], [-3.93, 5.3, 20.66], [1.97, 9.6, 21.54], [-0.0, 12.1, 21.79], [-0.0, 9.8, 22.67], [-0.0, 7.82, 23.69], [1.97, 6.69, 23.78], [1.97, 10.94, 24.98], [1.97, 7.36, 25.9], [0.0, 8.43, 26.22], [-0.0, 12.31, 27.46], [-0.0, 6.79, 27.79], [1.97, 9.81, 28.71], [0.0, 7.46, 29.9], [0.0, 12.93, 30.0], [0.0, 10.94, 31.01], [0.0, 8.69, 31.82], [-3.93, 4.49, 32.14], [1.97, 8.82, 32.99], [1.97, 6.82, 33.96], [-3.93, 5.64, 34.17], [-0.06, 9.96, 35.43], [-3.95, 6.56, 36.11], [1.96, 7.42, 36.33], [-1.97, 7.63, 7.17], [-3.93, 8.55, 7.14], [3.94, 5.16, 7.9], [1.97, 2.95, 9.12], [-1.97, 8.33, 9.33], [1.96, 6.31, 10.39], [1.97, 4.03, 11.16], [3.93, 6.43, 11.49], [-1.97, 10.76, 12.32], [-1.97, 8.77, 13.33], [-3.93, 7.64, 13.43], [1.97, 5.29, 14.62], [-3.93, 8.31, 15.54], [-1.97, 9.39, 15.87], [-3.93, 6.67, 17.11], [-1.97, 7.74, 17.43], [1.97, 4.17, 18.36], [-1.97, 8.41, 19.55], [-3.93, 7.28, 19.65], [3.93, 5.3, 20.66], [-1.97, 9.6, 21.54], [1.97, 5.5, 21.79], [1.97, 3.21, 22.67], [-3.93, 7.82, 23.69], [-1.97, 6.69, 23.78], [-1.97, 10.94, 24.98], [-1.97, 7.36, 25.9], [-3.93, 8.43, 26.22], [1.97, 5.71, 27.46], [-3.93, 6.79, 27.79], [-1.97, 9.81, 28.71], [-3.93, 7.46, 29.9], [1.97, 6.33, 30.0], [1.97, 4.35, 31.01], [-3.93, 8.7, 31.82], [3.94, 4.5, 32.13], [-1.96, 8.8, 32.99], [-1.97, 6.79, 33.94], [3.93, 5.66, 34.15], [2.03, 3.4, 35.44], [3.95, 6.6, 36.09], [-1.96, 7.35, 36.4], [0.0, 1.03, 7.17], [3.94, 8.55, 7.14], [0.0, 5.16, 7.9], [-1.97, 2.95, 9.12], [0.0, 1.73, 9.33], [-1.97, 6.31, 10.39], [-1.97, 4.03, 11.16], [-0.0, 6.43, 11.49], [-0.0, 4.16, 12.32], [-0.0, 2.18, 13.33], [3.93, 7.64, 13.43], [-1.97, 5.29, 14.62], [3.93, 8.31, 15.54], [0.0, 2.79, 15.87], [3.93, 6.67, 17.11], [-0.0, 1.14, 17.43], [-1.97, 4.17, 18.36], [0.0, 1.82, 19.55], [3.93, 7.28, 19.65], [0.0, 5.3, 20.66], [0.0, 3.0, 21.54], [-1.97, 5.5, 21.79], [-1.97, 3.21, 22.67], [3.93, 7.82, 23.69], [0.0, 0.09, 23.78], [0.0, 4.34, 24.98], [0.0, 0.76, 25.9], [3.93, 8.43, 26.22], [-1.97, 5.71, 27.46], [3.93, 6.79, 27.79], [-0.0, 3.21, 28.71], [3.93, 7.46, 29.9], [-1.97, 6.33, 30.0], [-1.97, 4.35, 31.01], [3.93, 8.69, 31.82], [0.0, 4.49, 32.12], [0.0, 2.23, 32.96], [0.01, 0.23, 33.94], [-0.0, 5.65, 34.14], [-1.96, 3.41, 35.43], [0.01, 6.5, 36.09], [0.01, 0.89, 36.23], [-1.62, 3.84, 61.98], [0.33, 3.84, 60.33], [-1.62, 3.84, 58.7], [0.31, 3.84, 55.44], [-1.65, 3.84, 53.79], [0.31, 3.84, 52.15], [-1.64, 3.84, 48.91], [0.31, 3.84, 47.26], [-1.64, 3.84, 45.61], [0.29, 3.83, 42.4], [-1.65, 3.84, 40.75], [0.29, 3.85, 39.1], [1.33, 2.19, 61.98], [-2.62, 8.79, 60.33], [1.33, 2.19, 58.7], [-2.64, 8.79, 55.44], [1.31, 2.19, 53.79], [-2.64, 8.79, 52.15], [1.31, 2.19, 48.91], [-2.64, 8.79, 47.26], [1.31, 2.19, 45.61], [-2.65, 8.79, 42.39], [1.29, 2.21, 40.75], [-2.64, 8.79, 39.1], [1.33, 8.79, 61.98], [3.28, 8.79, 60.33], [1.33, 8.79, 58.7], [3.26, 8.79, 55.44], [1.31, 8.79, 53.79], [3.26, 8.79, 52.15], [1.31, 8.79, 48.91], [3.26, 8.79, 47.26], [1.31, 8.79, 45.61], [3.26, 8.8, 42.41], [1.29, 8.81, 40.79], [3.23, 8.78, 39.13], [4.28, 7.14, 61.98], [0.33, 0.54, 60.33], [4.28, 7.14, 58.7], [0.31, 0.54, 55.44], [4.26, 7.14, 53.79], [0.31, 0.54, 52.15], [4.26, 7.14, 48.91], [0.31, 0.54, 47.26], [4.26, 7.14, 45.61], [0.3, 0.55, 42.39], [4.21, 7.13, 40.77], [0.28, 0.54, 39.17], [-4.57, 5.49, 61.98], [-2.62, 5.49, 60.33], [-4.57, 5.49, 58.7], [-2.64, 5.49, 55.44], [-4.6, 5.49, 53.79], [-2.64, 5.49, 52.15], [-4.6, 5.49, 48.91], [-2.64, 5.49, 47.26], [-4.59, 5.49, 45.61], [-2.64, 5.49, 42.4], [-4.59, 5.48, 40.76], [-2.64, 5.49, 39.09], [1.33, 5.49, 61.98], [3.28, 5.49, 60.33], [1.33, 5.49, 58.7], [3.26, 5.49, 55.44], [1.31, 5.49, 53.79], [3.26, 5.49, 52.15], [1.31, 5.49, 48.91], [3.26, 5.49, 47.26], [1.31, 5.49, 45.61], [3.24, 5.48, 42.41], [1.29, 5.48, 40.76], [3.23, 5.49, 39.12], [-1.62, 10.44, 61.98], [0.33, 10.44, 60.33], [-1.62, 10.44, 58.7], [0.31, 10.44, 55.44], [-1.65, 10.44, 53.79], [0.31, 10.44, 52.15], [-1.64, 10.44, 48.91], [0.31, 10.44, 47.26], [-1.64, 10.44, 45.61], [0.3, 10.46, 42.41], [-1.65, 10.44, 40.76], [0.31, 10.45, 39.14], [-1.62, 7.14, 61.98], [0.33, 7.14, 60.33], [-1.62, 7.14, 58.7], [0.31, 7.14, 55.44], [-1.65, 7.14, 53.79], [0.31, 7.14, 52.15], [-1.64, 7.14, 48.91], [0.31, 7.14, 47.26], [-1.64, 7.14, 45.61], [0.3, 7.14, 42.41], [-1.66, 7.14, 40.76], [0.33, 7.17, 39.14]], "relaxed_positions_A": [[1.97, 7.63, 7.17], [0.0, 8.55, 7.14], [-3.93, 5.16, 7.9], [0.0, 9.55, 9.12], [1.97, 8.33, 9.33], [-0.0, 12.91, 10.39], [-0.0, 10.63, 11.16], [-3.94, 6.43, 11.49], [1.97, 10.76, 12.32], [1.97, 8.77, 13.33], [0.0, 7.64, 13.43], [0.0, 11.89, 14.62], [0.0, 8.31, 15.54], [1.97, 9.39, 15.87], [0.0, 6.67, 17.11], [1.97, 7.74, 17.43], [0.0, 10.76, 18.36], [1.97, 8.41, 19.55], [0.0, 7.28, 19.65], [-3.93, 5.3, 20.66], [1.97, 9.6, 21.54], [0.0, 12.1, 21.79], [0.0, 9.8, 22.67], [0.0, 7.82, 23.69], [1.97, 6.69, 23.78], [1.97, 10.94, 24.98], [1.97, 7.36, 25.9], [0.0, 8.43, 26.22], [0.0, 12.31, 27.46], [0.0, 6.79, 27.79], [1.97, 9.81, 28.71], [0.0, 7.46, 29.9], [0.0, 12.93, 30.0], [0.0, 10.94, 31.01], [0.0, 8.65, 31.87], [-3.94, 4.51, 32.15], [1.97, 8.83, 33.0], [1.98, 6.84, 34.03], [-3.93, 5.68, 34.22], [-0.01, 9.94, 35.43], [-3.95, 6.58, 36.21], [1.96, 7.47, 36.45], [-1.97, 7.63, 7.17], [-3.93, 8.55, 7.14], [3.94, 5.16, 7.9], [1.97, 2.95, 9.12], [-1.97, 8.33, 9.33], [1.96, 6.31, 10.39], [1.97, 4.03, 11.16], [3.93, 6.43, 11.49], [-1.97, 10.76, 12.32], [-1.97, 8.77, 13.33], [-3.93, 7.64, 13.43], [1.97, 5.29, 14.62], [-3.93, 8.31, 15.54], [-1.97, 9.39, 15.87], [-3.93, 6.67, 17.11], [-1.97, 7.74, 17.43], [1.97, 4.17, 18.36], [-1.97, 8.41, 19.55], [-3.93, 7.28, 19.65], [3.93, 5.3, 20.66], [-1.97, 9.6, 21.54], [1.97, 5.5, 21.79], [1.97, 3.21, 22.67], [-3.93, 7.82, 23.69], [-1.97, 6.69, 23.78], [-1.97, 10.94, 24.98], [-1.97, 7.36, 25.9], [-3.93, 8.43, 26.22], [1.97, 5.71, 27.46], [-3.93, 6.79, 27.79], [-1.97, 9.81, 28.71], [-3.93, 7.46, 29.9], [1.97, 6.33, 30.0], [1.97, 4.35, 31.01], [-3.93, 8.66, 31.86], [3.94, 4.52, 32.15], [-1.97, 8.82, 33.01], [-1.97, 6.83, 34.02], [3.93, 5.68, 34.22], [1.99, 3.38, 35.41], [3.95, 6.6, 36.2], [-1.97, 7.42, 36.48], [0.0, 1.03, 7.17], [3.94, 8.55, 7.14], [0.0, 5.16, 7.9], [-1.97, 2.95, 9.12], [0.0, 1.73, 9.33], [-1.97, 6.31, 10.39], [-1.97, 4.03, 11.16], [-0.0, 6.43, 11.49], [0.0, 4.16, 12.32], [0.0, 2.18, 13.33], [3.93, 7.64, 13.43], [-1.97, 5.29, 14.62], [3.93, 8.31, 15.54], [0.0, 2.79, 15.87], [3.93, 6.67, 17.11], [0.0, 1.14, 17.43], [-1.97, 4.17, 18.36], [0.0, 1.82, 19.55], [3.93, 7.28, 19.65], [0.0, 5.3, 20.66], [0.0, 3.0, 21.54], [-1.97, 5.5, 21.79], [-1.97, 3.21, 22.67], [3.93, 7.82, 23.69], [0.0, 0.09, 23.78], [0.0, 4.34, 24.98], [0.0, 0.76, 25.9], [3.93, 8.43, 26.22], [-1.97, 5.71, 27.46], [3.93, 6.79, 27.79], [0.0, 3.21, 28.71], [3.93, 7.46, 29.9], [-1.97, 6.33, 30.0], [-1.97, 4.35, 31.01], [3.93, 8.66, 31.86], [0.0, 4.51, 32.14], [0.0, 2.24, 32.97], [-0.0, 0.24, 34.0], [0.0, 5.7, 34.19], [-1.98, 3.39, 35.4], [0.01, 6.52, 36.19], [0.0, 0.96, 36.32], [-1.61, 3.87, 62.01], [0.34, 3.87, 60.37], [-1.62, 3.87, 58.74], [0.32, 3.87, 55.48], [-1.64, 3.87, 53.83], [0.32, 3.87, 52.19], [-1.64, 3.87, 48.94], [0.32, 3.87, 47.3], [-1.64, 3.87, 45.65], [0.28, 3.88, 42.44], [-1.66, 3.89, 40.78], [0.29, 3.89, 39.15], [1.34, 2.22, 62.01], [-2.61, 8.82, 60.37], [1.33, 2.22, 58.74], [-2.63, 8.82, 55.48], [1.31, 2.22, 53.83], [-2.63, 8.82, 52.19], [1.31, 2.22, 48.94], [-2.63, 8.82, 47.3], [1.31, 2.22, 45.65], [-2.65, 8.83, 42.43], [1.3, 2.26, 40.79], [-2.64, 8.84, 39.16], [1.34, 8.82, 62.01], [3.29, 8.82, 60.37], [1.33, 8.82, 58.74], [3.27, 8.82, 55.48], [1.31, 8.82, 53.83], [3.27, 8.82, 52.19], [1.31, 8.82, 48.94], [3.27, 8.82, 47.3], [1.31, 8.82, 45.65], [3.25, 8.85, 42.46], [1.3, 8.86, 40.83], [3.22, 8.82, 39.16], [4.29, 7.17, 62.01], [0.34, 0.57, 60.37], [4.29, 7.17, 58.74], [0.32, 0.57, 55.48], [4.26, 7.17, 53.83], [0.32, 0.57, 52.19], [4.26, 7.17, 48.94], [0.32, 0.57, 47.3], [4.27, 7.17, 45.65], [0.29, 0.59, 42.42], [4.18, 7.17, 40.82], [0.26, 0.58, 39.23], [-4.56, 5.52, 62.01], [-2.61, 5.52, 60.37], [-4.57, 5.52, 58.74], [-2.63, 5.52, 55.48], [-4.59, 5.52, 53.83], [-2.63, 5.52, 52.19], [-4.59, 5.52, 48.94], [-2.63, 5.52, 47.3], [-4.59, 5.52, 45.65], [-2.63, 5.53, 42.44], [-4.57, 5.52, 40.81], [-2.63, 5.53, 39.14], [1.34, 5.52, 62.01], [3.29, 5.52, 60.37], [1.33, 5.52, 58.74], [3.27, 5.52, 55.48], [1.31, 5.52, 53.83], [3.27, 5.52, 52.19], [1.31, 5.52, 48.94], [3.27, 5.52, 47.3], [1.31, 5.52, 45.65], [3.23, 5.52, 42.46], [1.3, 5.52, 40.82], [3.22, 5.52, 39.16], [-1.61, 10.47, 62.01], [0.34, 10.47, 60.37], [-1.62, 10.47, 58.74], [0.32, 10.47, 55.48], [-1.64, 10.47, 53.83], [0.32, 10.47, 52.19], [-1.64, 10.47, 48.94], [0.32, 10.47, 47.3], [-1.64, 10.47, 45.65], [0.29, 10.51, 42.46], [-1.66, 10.49, 40.8], [0.3, 10.5, 39.18], [-1.61, 7.17, 62.01], [0.34, 7.17, 60.37], [-1.62, 7.17, 58.74], [0.32, 7.17, 55.48], [-1.64, 7.17, 53.83], [0.32, 7.17, 52.19], [-1.64, 7.17, 48.94], [0.32, 7.17, 47.3], [-1.64, 7.17, 45.65], [0.3, 7.19, 42.45], [-1.66, 7.18, 40.8], [0.34, 7.21, 39.2]], "largest_force_eV_per_A": 0.045}, "notes_on_the_results": {"warnings": ["The slab of Gd₃BiO₃ carries a field, by which its levels are put 0.37 eV higher at the interface than in its middle. The values are less sure for that.", "Alone, the slab of Gd₃BiO₃ has states deep in its gap, as a face that isn't fully reconstructed does. Its bare levels, the dipole and the work may therefore be far from a real surface's, and so may the line-up where the crystals hardly bond.", "In r²SCAN's narrower gaps the two crystals' bands overlap, so charge that passes between them may make the offsets too small."]}, "run_times": ["structure search with the learned potential PET-MAD and D3 (222 atoms): 204 s on 16 vCPUs (AMD EPYC).", "r²SCAN+rVV10 potentials and edges of a bulk crystal in our DFT code (14 atoms): 13 s on 16 vCPUs (Intel Xeon).", "HSE06 band edges of a bulk crystal in our DFT code (14 atoms): 165 s on 16 vCPUs (Intel Xeon).", "r²SCAN+rVV10 potentials and edges of a bulk crystal in our DFT code (6 atoms): 5 s on 16 vCPUs (AMD EPYC).", "HSE06 band edges of a bulk crystal in our DFT code (6 atoms): 9 s on 16 vCPUs (AMD EPYC).", "r²SCAN+rVV10 relaxation of a slab in our DFT code, 3 runs (126 to 222 atoms): 848 to 12,284 s each on 16 vCPUs (AMD EPYC, Intel Xeon).", "r²SCAN+rVV10 single point of a slab in our DFT code (222 atoms): 4,147 s on 60 vCPUs (Intel Xeon).", "r²SCAN+rVV10 single point of a slab in our DFT code (126 atoms): 757 s on 16 vCPUs (AMD EPYC).", "r²SCAN+rVV10 relaxation of a slab in our DFT code (96 atoms): 57 s on 16 vCPUs (AMD EPYC).", "r²SCAN+rVV10 single point of a slab in our DFT code (96 atoms): 198 s on 16 vCPUs (AMD EPYC)."]}